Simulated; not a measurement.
{"title": "Diffusion of Ag through Ta₂N, as an interstitial", "series": ["Ag in conducting nitrides, between the sites", "Guests in Ta₂N, between the sites"], "method": "Plane-wave PAW DFT in our DFT code, in a neutral periodic cell of the ideal crystal, of fixed size, at 0 K, with no zero-point energy or spin–orbit coupling. The learned potential PET-OMat-S 1.0 proposed starting structures, and gives none of the values. r²SCAN relaxed them with quicker settings: a 2×2×2 k-mesh, a smearing of 0.2 eV, coarser grids, larger cores for a host's late metals, and plane waves that fade out around 390 eV. r²SCAN's energies are single points at those structures, on a 6×6×6 mesh (interpolated from a coarser one) with that cutoff at 510 eV and a search for lower electronic and magnetic states, and are extrapolated from a smearing of 0.1 eV to none. PBEsol, RPBE and optB86b-vdW gave single points on the coarse mesh, with spin only where r²SCAN has moments and with those structures stretched to each one's own lattice, and take r²SCAN's correction for the mesh. HSE06 did likewise at r²SCAN's lattice, for r²SCAN's lowest form and highest saddle alone, though a hybrid on so coarse a mesh is unreliable in a conductor. Tantalum has 13 valence electrons.", "search": "The potential found 23 forms and tried 87 paths between them. r²SCAN then made 25 relaxations, screened the saddles that could matter by single points, and made 10 climbing-image elastic bands, from bent starts. No saddle's vibrations were calculated. The search lets the guest push out a host atom that stays near, but adds no other defect to the ideal crystal. This is diffusion through the perfect lattice, while in a real film grain boundaries are often much faster.", "definitions": "The migration barrier is the highest saddle of the lowest path found on which the guest can travel without end, over the defect's lowest form. The highest saddle over the guest's own element is the solution energy plus the barrier. The guest comes from face-centred cubic Ag. A relaxation volume is by how much the defect would swell the crystal at a fixed shape (which the bulk modulus also assumes), and directions are on the conventional cell's three axes.", "known_errors": "Interstitials' barriers in compounds haven't been checked against measurements. In tests, a final mesh 1.6 times as dense moved 9 barriers by 0.01 eV on average (0.4% of their size, and 0.03 eV at most), and 21 vacancies' formation energies by 0.03 eV on average (1.4% of their size, and 0.13 eV at most). Cells of twice the size moved 14 barriers by 0.09 eV on average (3.0% of their size, and 0.39 eV at most), and 12 vacancies' formation energies by 0.07 eV on average (2.3% of their size, and 0.29 eV at most). VASP in our DFT code's place moved 7 barriers by 0.01 eV on average (0.3% of their size, and 0.02 eV at most), and 4 vacancies' formation energies by 0.01 eV on average (0.3% of their size, and 0.02 eV at most). The search can miss a lower path or form. Of 53 routes that a test searched again, twice as hard and with other potentials, 4 ended with a saddle or a resting form over 0.1 eV lower, and 2 with one that much higher, by up to 23% of the barrier. ", "host": {"name": "Ta₂N", "structure": "ε-Fe₂N type, a hexagonal metal with half its octahedral holes filled", "space_group": "P-31m (162)", "r²SCAN lattice constants, Å": [5.29, 5.29, 4.931], "r²SCAN bulk modulus, GPa": 298, "supercell": "108 sites, at least 11.67 Å from their images", "formation energy, eV per atom": {"r²SCAN": -1.03, "PBEsol": -1.06, "RPBE": -0.78, "optB86b-vdW": -1.03}, "r²SCAN mean Bader charges, e": {"Ta": 0.93, "N": -1.86}, "r²SCAN chemical potentials, in eV from the pure elements'": {"Ta-rich": {"Ta": 0.0, "N": -3.09}, "N-rich": {"Ta": -1.54, "N": 0.0}}}, "values": {"migration barrier, eV": {"r²SCAN": 1.31, "PBEsol": 1.26, "RPBE": 1.21, "optB86b-vdW": 1.27, "HSE06": 1.25}, "solution energy, eV": {"r²SCAN": 7.93, "PBEsol": 7.73, "RPBE": 7.72, "optB86b-vdW": 7.51}, "highest saddle over the guest's own element, eV": {"r²SCAN": 9.23, "PBEsol": 8.99, "RPBE": 8.93, "optB86b-vdW": 8.78}, "directions": "That barrier is for travel within the (0 0 1) plane or any equivalent.", "migration barrier in all three dimensions, eV": {"r²SCAN": 2.9, "PBEsol": 3.04, "RPBE": 2.74, "optB86b-vdW": 3.01}, "agreement": "r²SCAN, PBEsol, RPBE and optB86b-vdW put the migration barrier from 1.21 to 1.31 eV, a spread of 8% of r²SCAN's value."}, "rates": {"about": "Each is log₁₀ of a rate in s⁻¹, as ν exp(−E/kT) with that functional's energy. ν is 3.5 THz, the frequency in a sine-shaped well of the limiting hop's r²SCAN height, length and mass. That leaves out the entropy and the number of equivalent hops, which can add two or more decades, and an error of 0.1 eV is 0.75 decades at 400 °C.", "one interstitial's passages over the highest saddle": {"100 °C": {"r²SCAN": -5.1, "PBEsol": -4.4, "RPBE": -3.8, "optB86b-vdW": -4.6}, "400 °C": {"r²SCAN": 2.8, "PBEsol": 3.1, "RPBE": 3.5, "optB86b-vdW": 3.0}, "800 °C": {"r²SCAN": 6.4, "PBEsol": 6.6, "RPBE": 6.8, "optB86b-vdW": 6.6}}}, "the lowest form, in r²SCAN": {"form": "The guest lies off the sites, 2.16 Å from the nearest.", "guest's nearest atoms' distances, Å": {"Ta": [2.47, 2.47, 2.47, 2.47, 2.47, 2.47], "N": [2.59, 2.6, 3.04, 3.04, 3.05, 3.05, 3.05, 3.05]}, "guest's Bader charge, e": -0.81, "guest's Bader volume, Å³": 15.3, "guest's moment, μB": 0.0, "relaxation volume, Å³": 17.5, "atoms around the guest (x y z from it, Å)": "Ta 0.99 -1.72 1.46; Ta -1.00 -1.72 -1.47; Ta -1.99 0.01 1.46; Ta 0.99 1.73 1.46; Ta 1.99 0.01 -1.47; Ta -0.99 1.72 -1.47; N 0.00 0.00 2.59; N 0.00 0.00 -2.60; N 0.00 -3.04 0.00; N 2.64 -1.52 0.00; N -2.64 -1.52 0.00; N 2.64 1.53 0.00; N -2.64 1.53 0.00; N 0.00 3.05 0.00"}, "the highest saddle, in r²SCAN": {"on a hop in which": "the guest moves 1.64 Å", "guest's nearest atoms' distances, Å": {"Ta": [2.31, 2.31, 2.67, 2.67, 2.67, 2.67], "N": [2.73, 2.73, 2.97, 2.97, 2.97, 2.97]}, "guest's Bader charge, e": -0.77, "guest's Bader volume, Å³": 15.8, "guest's moment, μB": 0.0, "relaxation volume, Å³": 19.2, "atoms around the guest (x y z from it, Å)": "Ta -0.72 1.25 -1.80; Ta 0.72 -1.25 1.80; Ta -2.22 0.81 1.25; Ta 0.40 2.33 1.25; Ta -0.40 -2.33 -1.24; Ta 2.22 -0.82 -1.24; N -1.36 2.36 0.00; N 1.37 -2.36 0.00; N -1.35 -0.72 -2.54; N 1.29 0.81 -2.54; N -1.29 -0.81 2.54; N 1.35 0.72 2.54; Ta -3.04 -0.74 -1.25; Ta 2.17 2.26 -1.25; Ta -2.17 -2.27 1.25; Ta 3.05 0.74 1.25"}, "path": {"about": "Energies here are r²SCAN's with the quicker settings, over form A, which is the lowest with the final ones. These hops can be repeated without end, and each round advances the guest by 2.65 Å along [0 1 0] on average.", "forms": {"A": {"energy, eV": 0.0, "form": "The guest lies off the sites, 2.16 Å from the nearest."}, "B": {"energy, eV": 0.58, "form": "The guest lies off the sites, 1.71 Å from the nearest."}}, "hops": [{"from": "B", "to": "B", "in which": "the guest moves 1.64 Å", "top, eV": 1.32}, {"from": "B", "to": "B", "in which": "the guest moves 1.22 Å", "top, eV": 0.81}]}, "run_times": ["r²SCAN relaxation of the perfect supercell, in our DFT code (108 atoms): 62 s on 16 vCPUs (AMD EPYC).", "r²SCAN single points at the full cutoff, on the fine mesh with a search for lower electronic states, and on the coarse mesh, in our DFT code, 5 runs (108 to 109 atoms): 356 to 714 s each on 32 vCPUs (AMD EPYC).", "single points in PBEsol, RPBE, optB86b-vdW, in our DFT code, 2 runs (108 to 109 atoms): 112 to 867 s each on 8 vCPUs (AMD EPYC).", "relaxations of a reference crystal or molecule in each functional, in our DFT code, 8 runs (1 to 9 atoms): 5 to 60 s each on 8 vCPUs (AMD EPYC).", "a search for forms and paths with the learned potential PET-OMat-S 1.0, which only proposes structures (109 atoms): 2,340 s on 8 vCPUs (AMD EPYC).", "a stretch of the search for the lowest path, which is many r²SCAN relaxations and elastic bands, in our DFT code, 3 runs (109 atoms): 567 to 3,032 s each on 16 vCPUs (AMD EPYC).", "single points in HSE06, in our DFT code (109 atoms): 53 s on one H200."]}